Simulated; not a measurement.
{"material": "P6₃/mmc Tm(0001) on P-3m1 Pd₃P₂S₈(0001)", "family": "metals on semiconductors and insulators", "design": {"substrate": "Pd3P2S8", "film": "Tm", "fit": 1}, "method": "One abrupt interface between two stoichiometric slabs in vacuum, at 0 K, with the film strained to the substrate. Indices are on the axes of each space group's standard setting. Each crystal was relaxed beforehand in r²SCAN+rVV10 in VASP. The learned potential PET-MAD ranked its faces and endings, and with D3 chose the arrangement, and but for magnetic metals and some other magnets set the film's thinning and inner displacements and each slab's far face, which DFT holds as they are. r²SCAN+rVV10 in our DFT code (PAW, 480 eV, dipole correction) relaxed up to 6 Å on each side of the interface, and the same atoms of each slab alone, for up to three pairs of endings. The values are those of the pair with the highest work of separation less the cost of its two cuts, which is the potential's less what the bare slabs gain in DFT. Band edges are those of the unstrained bulk crystals in HSE06, plus any spin–orbit shift from r²SCAN in VASP, lined up by the atoms' potentials in each slab's middle, and followed to the interface along any field there.", "check_against_measurements": {"summary": "The barriers were compared with published measurements on 249 pairs, whatever face was measured and with a pair's two barriers related by its measured gap, and were 0.45 eV off for electrons and 0.53 for holes (root mean square), with the largest misses on wide gaps. Their differences between two substrates under one metal beat predicting none, though for electrons only narrowly without the gaps of over 5 eV, but those between two metals on one substrate didn't: they were 0.44 eV off against 0.38, though 70% of those measured at 0.2 eV or more had the right sign. The works were compared with those of 62 pairs, mostly from liquid drops on ceramics or glass and then raised by 28% (the median by which the solid metals' calculated surface energies exceed their liquids' measured surface tensions), and were 0.76 J/m² too high on average, most of all on nitrides, SiC and diamond, and their differences were worse than predicting none (1.04 against 0.54 J/m²). The dipole is unchecked. Where two metals' barriers were calculated to differ by 0.65 eV or more, the measured difference was typically a third of that, so a ranking of metals is the calculation's, and may not hold in real contacts. The 25 electron barriers that were calculated at 0.6 eV or less, with 1.5 eV or more for holes, were 0.5 eV too low on average. About a fifth of the library was added after this comparison: most of its magnets, ordered alloys and semimetals, every crystal of over 24 atoms, and those with Pr, Nd or a noble gas. Eleven electron barriers with those metals, seven of them Cr's, were then 0.77 eV off, or 0.43 without Cr on BN, which was 2.2 eV too low. Three more were stopped unfinished.", "properties": {"electron barrier": {"bar": "missed, with an error in a change of substrate of 0.63 eV, against a bar of 0.40 and 1.31 for predicting no change", "least_change_taken_as_resolved": "0.65 eV"}, "hole barrier": {"bar": "missed, with an error in a change of substrate of 0.80 eV, against a bar of 0.40 and 1.71 for predicting no change", "least_change_taken_as_resolved": "0.8 eV"}}, "failed": {"a barrier's change between two metals on one substrate": "an error of 0.44 eV, against a bar of 0.40 and 0.38 for predicting no change", "work of separation": "an error in a change of 1.04 J/m², against a bar of 0.45 and 0.54 for predicting no change"}}, "known_limit": "Against measurements of liquid metals on crystals with a gap, this method's works of separation did worse than predicting no change. They are those of ideal, clean faces, and can be many times the measured ones, above all on diamond, SiC and nitrides. Where our DFT code holds a lanthanide's 4f shell in the core, it uses pslibrary's PAW files with an added f projector. That projector was set by agreement with VASP, so a repeat in VASP isn't wholly independent.", "warnings": ["The 4f electrons of Tm are held in the core, as for a trivalent atom, by pslibrary's PAW files with an added f projector that was set by agreement with VASP.", "Nothing tests how far the two crystals would react in time, or whether this interface could be grown. Other faces, endings or oxygen contents can give very different values."], "caution": "Some of these results are doubtful; see the notes after them.", "substrate": {"formula": "Pd3P2S8", "space_group": "P-3m1", "lattice_lengths_A": [6.863, 6.863, 7.261], "face": "(0001)", "cells_in_the_ending": 1, "outer_planes_before_relaxing": "S, P at 1.9 Å, S₃ at 3.0 Å", "on_the_relaxed_bare_face": "each element's outermost atom lies at a depth of 0.0 Å for S, 1.9 Å for P and 4.3 Å for Pd", "hse06_gap_eV": 2.52, "r2scan_rvv10_gap_without_spin_orbit_coupling_eV": 1.69, "spin_orbit_coupling_included": true, "bare_ionisation_energy_eV": 7.01, "bare_electron_affinity_eV": 4.49}, "film": {"formula": "Tm", "space_group": "P6_3/mmc", "lattice_lengths_A": [3.548, 3.548, 5.491], "face": "(0001)", "cells_in_the_ending": 1, "outer_planes_before_relaxing": "Tm, Tm at 2.7 Å", "note": "The lattice lengths are the unstrained crystal's, and the bare levels the strained film's.", "bare_work_function_eV": 3.58}, "fit": "4 cells of Tm(0001) on 1 of Pd₃P₂S₈(0001), with [1-210] along [11-20], in 40.8 Å² and 59 atoms; the film is strained by −3.3% and −3.3% in the plane and +3.0% along its normal", "values": {"electron_barrier_eV": 0.7, "hole_barrier_eV": 1.82, "work_of_separation_J_per_m2": 1.31, "shortest_distance_across_A": 2.59, "interface_dipole_eV": -1.62}, "standard_errors": {}, "definitions": {"electron_barrier_eV": "The substrate's conduction edge less the Fermi level.", "hole_barrier_eV": "The Fermi level less the substrate's valence edge.", "work_of_separation_J_per_m2": "The energy to part the interface into two relaxed slabs, with the film still strained.", "shortest_distance_across_A": "The shortest distance between an atom of the substrate and one of the film.", "interface_dipole_eV": "How far joining raises the film's levels against the substrate's, from where a common vacuum level puts them."}, "search": ["the learned potential PET-MAD, with D3's dispersion, relaxed 32 placings, and has a work of separation of 1.12 J/m² for this one", "Pd₃P₂S₈ ends, before relaxing and in one cell of its face, in S, P at 1.9 Å, S₃ at 3.0 Å", "Tm ends, before relaxing and in one cell of its face, in Tm, Tm at 2.7 Å", "the potential has no spin, and was given Y in place of Tm"], "other_endings": [], "bonding": "shortest distance across 2.59 Å (Tm–S, the film's atom first); contacts within 1.17 times their covalent radii and 0.7 Å of both atoms' shortest: Tm–S 7.4 per nm² at 2.59 Å", "structure": {"cell_A": [[6.863, 0.0, 0.0], [-3.432, 5.944, 0.0], [0.0, 0.0, 50.4]], "symbols": "S P S S S Pd Pd Pd S S S P S S P S S S Pd Pd Pd S S S P S S P S S S Pd Pd Pd S S S P S Tm Tm Tm Tm Tm Tm Tm Tm Tm Tm Tm Tm Tm Tm Tm Tm Tm Tm Tm Tm", "substrate_atoms": 39, "positions_from_the_learned_potential_A": [[3.43, 1.98, 6.84], [3.43, 1.99, 8.74], [3.43, 3.82, 9.81], [1.84, 1.07, 9.81], [5.02, 1.07, 9.81], [-1.71, 2.98, 11.17], [1.71, 2.98, 11.16], [3.43, 0.0, 11.16], [0.0, 2.13, 12.52], [1.58, 4.88, 12.51], [-1.59, 4.88, 12.52], [-0.0, 3.96, 13.58], [3.43, 1.98, 14.1], [-0.0, 3.96, 15.48], [3.43, 1.98, 16.01], [3.43, 3.81, 17.06], [1.85, 1.07, 17.06], [5.02, 1.07, 17.06], [5.15, 2.97, 18.42], [1.72, 2.97, 18.42], [3.43, 0.0, 18.42], [-0.0, 2.13, 19.78], [1.59, 4.88, 19.78], [-1.59, 4.88, 19.78], [-0.0, 3.96, 20.84], [3.43, 1.98, 21.36], [-0.0, 3.96, 22.74], [3.43, 1.98, 23.27], [3.43, 3.8, 24.37], [1.85, 1.07, 24.37], [5.01, 1.07, 24.37], [5.11, 2.95, 25.73], [1.75, 2.95, 25.73], [3.43, 0.04, 25.73], [-0.0, 2.06, 27.11], [1.64, 4.91, 27.12], [-1.65, 4.91, 27.11], [-0.0, 3.96, 27.91], [-0.01, 3.96, 30.0], [5.14, 2.96, 43.56], [-1.73, 4.95, 40.69], [5.13, 2.97, 37.71], [-1.74, 4.95, 34.69], [5.13, 2.96, 31.87], [-0.0, 5.93, 43.56], [3.42, 1.98, 40.69], [-0.01, 5.94, 37.71], [3.42, 1.98, 34.8], [-0.01, 5.94, 31.88], [1.71, 2.96, 43.56], [1.7, 4.95, 40.69], [1.7, 2.97, 37.71], [1.71, 4.96, 34.7], [1.71, 2.96, 31.88], [3.43, 5.93, 43.56], [-0.01, 1.98, 40.69], [3.42, 5.94, 37.71], [-0.01, 1.96, 34.69], [3.42, 5.93, 31.81]], "relaxed_positions_A": [[3.43, 1.98, 6.84], [3.43, 1.99, 8.74], [3.43, 3.82, 9.81], [1.84, 1.07, 9.81], [5.02, 1.07, 9.81], [-1.71, 2.98, 11.17], [1.71, 2.98, 11.16], [3.43, 0.0, 11.16], [0.0, 2.13, 12.52], [1.58, 4.88, 12.51], [-1.59, 4.88, 12.52], [0.0, 3.96, 13.58], [3.43, 1.98, 14.1], [0.0, 3.96, 15.48], [3.43, 1.98, 16.01], [3.43, 3.81, 17.06], [1.85, 1.07, 17.06], [5.02, 1.07, 17.06], [5.15, 2.97, 18.42], [1.72, 2.97, 18.42], [3.43, 0.0, 18.42], [0.0, 2.13, 19.78], [1.59, 4.88, 19.78], [-1.59, 4.88, 19.78], [0.0, 3.96, 20.84], [3.43, 1.98, 21.36], [0.0, 3.96, 22.74], [3.43, 1.98, 23.27], [3.43, 3.81, 24.32], [1.84, 1.07, 24.32], [5.02, 1.07, 24.32], [5.15, 2.98, 25.68], [1.72, 2.97, 25.67], [3.43, 0.0, 25.67], [0.0, 2.15, 27.04], [1.58, 4.87, 27.03], [-1.57, 4.87, 27.04], [0.01, 3.97, 28.2], [-0.04, 3.92, 31.58], [5.11, 2.94, 44.71], [-1.76, 4.93, 41.84], [5.1, 2.95, 38.86], [-1.76, 4.93, 36.02], [5.13, 2.94, 33.28], [-0.04, 5.91, 44.71], [3.38, 1.96, 41.84], [-0.05, 5.92, 38.86], [3.38, 1.95, 36.2], [-0.04, 5.88, 33.27], [1.68, 2.94, 44.71], [1.67, 4.93, 41.84], [1.67, 2.95, 38.86], [1.67, 4.93, 36.02], [1.65, 2.95, 33.28], [3.39, 5.91, 44.71], [-0.05, 1.96, 41.84], [3.38, 5.92, 38.86], [-0.05, 1.95, 36.02], [3.4, 5.91, 33.35]], "largest_force_eV_per_A": 0.038}, "notes_on_the_results": {"warnings": ["The joined cell has rearranged, moving an atom of S in Pd₃P₂S₈ by 1.6 Å, and another search could end elsewhere.", "The crystals have begun to react or mix, and the values include that. These atoms have lost at least half of their shortest bonds to their own crystal, and are bonded to the other: 1 S of Pd₃P₂S₈ (from P to Tm)."]}, "run_times": ["structure search with the learned potential PET-MAD and D3 (59 atoms): 148 s on 16 vCPUs (AMD EPYC).", "r²SCAN+rVV10 potentials and edges of a bulk crystal in our DFT code (13 atoms): 12 s on 16 vCPUs (Intel Xeon).", "HSE06 band edges of a bulk crystal in our DFT code (13 atoms): 12 s on 16 vCPUs (AMD EPYC).", "r²SCAN+rVV10 relaxation of a slab in our DFT code (59 atoms): 3,343 s on 16 vCPUs (Intel Xeon).", "r²SCAN+rVV10 single point of a slab in our DFT code (59 atoms): 1,629 s on 16 vCPUs (AMD EPYC).", "r²SCAN+rVV10 relaxation of a slab in our DFT code, 2 runs (20 to 39 atoms): 49 to 134 s each on 16 vCPUs (AMD EPYC, Intel Xeon).", "r²SCAN+rVV10 single point of a slab in our DFT code, 2 runs (20 to 39 atoms): 16 to 103 s each on 16 vCPUs (Intel Xeon)."]}